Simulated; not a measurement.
{"subject": "Diffusion of F along the (10-12)[1-210] symmetric tilt boundary of Ru (hcp)", "series": ["Solutes and the host's own atoms diffusing along the (10-12)[1-210] symmetric tilt boundary of Ru (hcp), in which the moving element changes", "Diffusion of F along grain boundaries of Ru (hcp), in which the boundary changes", "Diffusion of F along the (10-12)[1-210] symmetric tilt boundary of metals, in which the host changes"], "method": "Plane-wave PAW r²SCAN, at a cutoff of 570 eV, with no spin–orbit coupling, zero-point energy, tunnelling or entropy. The periodic cell has 128 sites and one defect, 8.3 Å from its images. Its size is fixed, as are the atoms at its second boundary, 12.7 Å away. The perfect crystal's cell has 96 sites, and meshes that are about as dense. A learned potential proposed the defect's forms and the hops between them, some of several atoms at once, within about 4.5 Å of the boundary. An optimiser of ours then relaxed on r²SCAN's forces the forms that might be lowest, and the forms and saddles of the lowest routes, aiming at 0.03 eV/Å, on 6 k-points and with a Gaussian smearing of 0.25 eV. Those runs had no spin. Hops in which atoms pass from site to site in a ring round the cell were left out. Each relaxed hop was traced from end to end, in steps that move no atom by more than about 1 Å, so a short one may have no points but its ends and its top. No frequencies were calculated. Each energy is a single point on 36 k-points, with a search for lower electronic states, extrapolated from a smearing of 0.15 eV. There the program solves a few k-points and interpolates to the rest, and the search's trials take a coarser mesh. The other methods are such single points on r²SCAN's deciding structures, on 36 k-points, scaled to their own volume of Ru: PBEsol (510 eV, lengths × 0.9954) and RPBE (510 eV, lengths × 1.0116). Lengths, charges and moments are r²SCAN's. A route is a chain of hops that carries F on without end, at least partly along the named direction, and its migration barrier is its highest point over that defect's lowest form. A guest and its vacancy or extra atom travel together, within about half the cell's width, so routes on which they part are left out. Each activation energy counts from the lowest state in its own cell, so where the boundary binds the mover it can have a higher one than the crystal and still carry more. An activation energy adds the cost of forming that defect from the lowest state of F in the same cell, with the host's atoms taken from or given to the perfect crystal.", "known_errors": "In random cases without a gap, a second search, twice as hard and on another potential, changed the easiest direction's value by 0.03 eV on average (2% of the mean value), and by over 0.1 eV in 4 of 32, and the other direction's by 0.02 eV on average (1% of the mean value), and by over 0.1 eV in 3 of 32. In tests, mostly of metals' grain boundaries, a new search in a cell of about twice the area changed the easiest direction's value by 0.15 eV on average (8% of the mean value), and by over 0.1 eV in 7 of 12, and the other direction's by 0.13 eV on average (6% of the mean value), and by over 0.1 eV in 3 of 11. One ordered boundary or interface at 0 K isn't a real one, which is more disordered and has many routes.", "lab_check": "This sort missed its lab check, of activation energies in metals. Differences between guests in one metal were off by 0.41 eV, or 148% of their measured size. Differences between metals' self-diffusion were off by 0.50 eV, or 54% of their measured size. Most guests' measurements are of the triple product, which includes segregation, and were compared with the route's top over the guest in the perfect crystal. The median of three of our higher-energy boundaries stood for a polycrystal. Each was taken in its easiest direction, though a real polycrystal needs the harder ones too.", "clean_boundary": {"method": "r²SCAN", "crystal": "hcp", "disorientation_deg": 84.59, "energy_J_m2": 0.97, "excess_volume_A": 0.09, "work_of_separation_J_m2": 5.69, "roomiest_hole_radius_A": 1.89, "roomiest_hole_radius_in_the_bulk_A": 1.89, "repeat_in_coincidence_cells": 1, "found_by": "A search of 2,447 trials on interatomic potentials, ranked by the learned PET-MAD, varied the grains' slide, the boundary's number of atoms and its repeat, at the crystal's composition. r²SCAN relaxed the lowest candidates, and this is the lowest of those that ended soundly, or the simplest that ties with it."}, "in_the_perfect_crystal": [{"defect": "F on a site", "searched": {"PET-MAD": {"starts": 5, "forms": 1}, "r²SCAN": {"forms": 1}}, "forms": [{"form": "A", "F": {"neighbours_A": {"Ru": [2.14, 2.15, 2.15]}, "next_atom_beyond_those_A": 2.85, "Voronoi_volume_A3": 13.5, "from_the_nearest_Ru_site_A": 0.73, "Bader_charge_e": -0.68}, "over_the_lowest_form_eV": {"r²SCAN": 0.0}}], "lowest_form_over_the_lowest_state_of_F_here_eV": {"r²SCAN": 0.0, "PBEsol": 0.0, "RPBE": 0.0}}, {"defect": "F in place of Ru, with one Ru vacancy", "not_calculated": "The learned potential put this defect's forms, and any routes that it found, over 1 eV above another's."}, {"defect": "F as an interstitial", "searched": {"PET-MAD": {"starts": 23, "forms": 2, "paths": 28}, "r²SCAN": {"forms": 2, "paths": 4, "further_tops_looked_at": 2}}, "forms": [{"form": "A", "F": {"neighbours_A": {"Ru": [1.93, 1.98, 1.98, 1.98]}, "next_atom_beyond_those_A": 2.79, "Voronoi_volume_A3": 10.5, "Bader_charge_e": -0.7}, "over_the_lowest_form_eV": {"r²SCAN": 0.0}}, {"form": "B", "F": {"neighbours_A": {"Ru": [1.99, 1.99, 1.99, 2.31, 2.32, 2.32]}, "next_atom_beyond_those_A": 3.18, "Voronoi_volume_A3": 9.8, "Bader_charge_e": -0.73}, "over_the_lowest_form_eV": {"r²SCAN": 0.23}}], "lowest_form_over_the_lowest_state_of_F_here_eV": {"r²SCAN": 1.39, "PBEsol": 1.48, "RPBE": 1.5}, "main_hops": [{"hop": 1, "between_forms": ["B", "B"], "atoms_that_move_A": [["F", 2.13]], "F_at_the_top": {"neighbours_A": {"Ru": [1.89, 1.89, 1.89]}, "next_atom_beyond_those_A": 2.69, "Voronoi_volume_A3": 10.0, "Bader_charge_e": -0.7}, "top_over_its_two_ends_eV": {"r²SCAN": [0.32, 0.32]}, "top_over_the_lowest_form_eV": {"r²SCAN": 0.55}}], "lowest_route_in_any_direction": {"hops_in_a_repeat": 2, "repeat_A": 4.26, "highest_hop": 1, "migration_barrier_eV": {"r²SCAN": 0.55, "PBEsol": 0.45, "RPBE": 0.44}}}], "at_the_boundary": [{"defect": "F on a site", "searched": {"PET-MAD": {"starts": 22, "forms": 7}, "r²SCAN": {"forms": 2}}, "forms": [{"form": "A", "F": {"height_A": 0.32, "neighbours_A": {"Ru": [2.14, 2.14, 2.16]}, "next_atom_beyond_those_A": 2.62, "Voronoi_volume_A3": 12.9, "from_the_nearest_Ru_site_A": 0.66, "Bader_charge_e": -0.7}, "over_the_lowest_form_eV": {"r²SCAN": 0.0}}], "lowest_form_over_the_lowest_state_of_F_here_eV": {"r²SCAN": 0.0, "PBEsol": 0.0, "RPBE": 0.0}}, {"defect": "F in place of Ru, with one Ru vacancy", "searched": {"PET-MAD": {"starts": 122, "forms": 96, "paths": 616}, "r²SCAN": {"forms": 9, "paths": 8, "further_tops_looked_at": 5}}, "forms": [{"form": "A", "F": {"height_A": 0.0, "neighbours_A": {"Ru": [2.14, 2.14, 2.21, 2.21]}, "next_atom_beyond_those_A": 3.0, "Voronoi_volume_A3": 14.7, "from_the_nearest_Ru_site_A": 1.35, "Bader_charge_e": -0.72}, "emptiest_Ru_site_before_it_was_emptied": {"height_A": 0.0, "neighbours_A": {"Ru": [2.53, 2.53, 2.53, 2.53, 2.59, 2.64, 2.64, 2.64, 2.64, 2.7, 2.7]}, "next_atom_beyond_those_A": 3.55, "Voronoi_volume_A3": 12.9}, "nearest_atom_to_that_site_now_A": 1.37, "F_to_that_A": 1.37, "over_the_lowest_form_eV": {"r²SCAN": 0.0}}, {"form": "B", "F": {"height_A": 2.02, "neighbours_A": {"Ru": [2.06, 2.2, 2.25]}, "next_atom_beyond_those_A": 2.86, "Voronoi_volume_A3": 16.2, "from_the_nearest_Ru_site_A": 1.35, "Bader_charge_e": -0.71}, "emptiest_Ru_site_before_it_was_emptied": {"height_A": 1.95, "neighbours_A": {"Ru": [2.53, 2.53, 2.59, 2.6, 2.6, 2.67, 2.67, 2.7, 2.7, 2.81, 2.93, 2.93]}, "next_atom_beyond_those_A": 3.66, "Voronoi_volume_A3": 13.6}, "nearest_atom_to_that_site_now_A": 1.36, "F_to_that_A": 1.36, "over_the_lowest_form_eV": {"r²SCAN": 0.36}}, {"form": "C", "F": {"height_A": 0.93, "neighbours_A": {"Ru": [2.13, 2.2, 2.32]}, "next_atom_beyond_those_A": 2.85, "Voronoi_volume_A3": 16.0, "from_the_nearest_Ru_site_A": 1.26, "Bader_charge_e": -0.71}, "emptiest_Ru_site_before_it_was_emptied": {"height_A": 0.0, "neighbours_A": {"Ru": [2.53, 2.53, 2.53, 2.53, 2.59, 2.64, 2.64, 2.64, 2.64, 2.7, 2.7]}, "next_atom_beyond_those_A": 3.55, "Voronoi_volume_A3": 12.9}, "nearest_atom_to_that_site_now_A": 1.39, "F_to_that_A": 1.39, "over_the_lowest_form_eV": {"r²SCAN": 0.5}}, {"form": "D", "F": {"height_A": 3.01, "neighbours_A": {"Ru": [2.1, 2.11, 2.15, 2.41]}, "next_atom_beyond_those_A": 2.94, "Voronoi_volume_A3": 14.7, "from_the_nearest_Ru_site_A": 1.35, "Bader_charge_e": -0.71}, "emptiest_Ru_site_before_it_was_emptied": {"height_A": 2.92, "neighbours_A": {"Ru": [2.6, 2.6, 2.63, 2.63, 2.63, 2.65, 2.65, 2.7, 2.7, 2.74, 2.74, 2.94]}, "next_atom_beyond_those_A": 3.77, "Voronoi_volume_A3": 13.6}, "nearest_atom_to_that_site_now_A": 1.37, "F_to_that_A": 1.37, "over_the_lowest_form_eV": {"r²SCAN": 0.58}}, {"form": "E", "F": {"height_A": 2.58, "neighbours_A": {"Ru": [2.11, 2.14, 2.4]}, "next_atom_beyond_those_A": 2.96, "Voronoi_volume_A3": 16.5, "from_the_nearest_Ru_site_A": 1.22, "Bader_charge_e": -0.7}, "emptiest_Ru_site_before_it_was_emptied": {"height_A": 2.92, "neighbours_A": {"Ru": [2.6, 2.6, 2.63, 2.63, 2.63, 2.65, 2.65, 2.7, 2.7, 2.74, 2.74, 2.94]}, "next_atom_beyond_those_A": 3.77, "Voronoi_volume_A3": 13.6}, "nearest_atom_to_that_site_now_A": 1.41, "F_to_that_A": 1.41, "over_the_lowest_form_eV": {"r²SCAN": 0.95}}], "lowest_form_over_the_lowest_state_of_F_here_eV": {"r²SCAN": 0.45, "PBEsol": 0.61, "RPBE": 0.47}, "main_hops": [{"hop": 1, "between_forms": ["B", "C"], "atoms_that_move_A": [["Ru", 2.33], ["F", 1.25]], "F_at_the_top": {"height_A": 1.44, "neighbours_A": {"Ru": [2.13, 2.16]}, "next_atom_beyond_those_A": 2.47, "Voronoi_volume_A3": 13.2, "Bader_charge_e": -0.72, "moment_muB": 0.01}, "top_over_its_two_ends_eV": {"r²SCAN": [1.85, 1.7]}, "top_over_the_lowest_form_eV": {"r²SCAN": 2.21}}, {"hop": 2, "between_forms": ["one that isn't listed", "one that isn't listed"], "atoms_that_move_A": [["Ru", 2.4], ["F", 1.17]], "F_at_the_top": {"height_A": 1.73, "neighbours_A": {"Ru": [2.13, 2.16]}, "next_atom_beyond_those_A": 2.44, "Voronoi_volume_A3": 13.4, "Bader_charge_e": -0.72, "moment_muB": 0.01}, "top_over_the_lowest_form_eV": {"r²SCAN": 2.76}}, {"hop": 3, "between_forms": ["D", "one that isn't listed"], "atoms_that_move_A": [["Ru", 2.43], ["F", 1.44]], "F_at_the_top": {"height_A": 2.73, "neighbours_A": {"Ru": [2.07, 2.09, 2.13]}, "next_atom_beyond_those_A": 2.67, "Voronoi_volume_A3": 13.2, "Bader_charge_e": -0.71}, "top_over_the_lowest_form_eV": {"r²SCAN": 2.77}}, {"hop": 4, "between_forms": ["one that isn't listed", "one that isn't listed"], "atoms_that_move_A": [["Ru", 2.39], ["F", 1.47]], "F_at_the_top": {"height_A": 1.62, "neighbours_A": {"Ru": [2.18, 2.23, 2.27]}, "next_atom_beyond_those_A": 2.63, "Voronoi_volume_A3": 13.0, "Bader_charge_e": -0.72}, "top_over_the_lowest_form_eV": {"r²SCAN": 2.78}}, {"hop": 5, "between_forms": ["E", "D"], "atoms_that_move_A": [["Ru", 2.34], ["F", 1.36]], "F_at_the_top": {"height_A": 2.93, "neighbours_A": {"Ru": [2.05, 2.17, 2.23, 2.51]}, "next_atom_beyond_those_A": 2.92, "Voronoi_volume_A3": 14.0, "Bader_charge_e": -0.71}, "top_over_its_two_ends_eV": {"r²SCAN": [1.92, 2.29]}, "top_over_the_lowest_form_eV": {"r²SCAN": 2.86}}], "lowest_route_along_[1-210]": {"hops_in_a_repeat": 4, "repeat_A": {"[1-210]": 2.7, "[10-1-1]": 0.0}, "highest_hop": 1, "migration_barrier_eV": {"r²SCAN": 2.21, "PBEsol": 2.22, "RPBE": 1.99}}, "lowest_route_along_[10-1-1]": {"hops_in_a_repeat": 8, "repeat_A": {"[1-210]": 5.41, "[10-1-1]": 6.33}, "highest_hop": 5, "migration_barrier_eV": {"r²SCAN": 2.86, "PBEsol": 2.94, "RPBE": 2.6}}}, {"defect": "F as an interstitial", "searched": {"PET-MAD": {"starts": 70, "forms": 19, "paths": 208}, "r²SCAN": {"forms": 8, "paths": 6, "further_tops_looked_at": 3}}, "forms": [{"form": "A", "F": {"height_A": 0.95, "neighbours_A": {"Ru": [2.05, 2.05, 2.11, 2.23, 2.56, 2.56]}, "next_atom_beyond_those_A": 3.01, "Voronoi_volume_A3": 11.2, "Bader_charge_e": -0.72}, "over_the_lowest_form_eV": {"r²SCAN": 0.0}}, {"form": "B", "F": {"height_A": 1.21, "neighbours_A": {"Ru": [2.01, 2.03, 2.06, 2.06]}, "next_atom_beyond_those_A": 2.9, "Voronoi_volume_A3": 11.3, "Bader_charge_e": -0.7}, "over_the_lowest_form_eV": {"r²SCAN": 0.26}}, {"form": "C", "F": {"height_A": 4.13, "neighbours_A": {"Ru": [2.07, 2.08, 2.09, 2.28, 2.49, 2.49]}, "next_atom_beyond_those_A": 2.9, "Voronoi_volume_A3": 11.1, "Bader_charge_e": -0.72}, "host_atoms_well_off_their_sites": 2, "over_the_lowest_form_eV": {"r²SCAN": 0.46}}, {"form": "D", "F": {"height_A": 3.02, "neighbours_A": {"Ru": [2.02, 2.02, 2.04, 2.06]}, "next_atom_beyond_those_A": 3.05, "Voronoi_volume_A3": 11.6, "Bader_charge_e": -0.7}, "host_atoms_well_off_their_sites": 1, "over_the_lowest_form_eV": {"r²SCAN": 0.87}}, {"form": "E", "F": {"height_A": 3.94, "neighbours_A": {"Ru": [1.95, 1.99, 2.0, 2.0]}, "next_atom_beyond_those_A": 2.84, "Voronoi_volume_A3": 10.7, "Bader_charge_e": -0.7}, "over_the_lowest_form_eV": {"r²SCAN": 1.72}}, {"form": "F", "F": {"height_A": 4.2, "neighbours_A": {"Ru": [1.96, 2.04, 2.04, 2.25, 2.25, 2.53]}, "next_atom_beyond_those_A": 3.02, "Voronoi_volume_A3": 10.1, "Bader_charge_e": -0.72}, "over_the_lowest_form_eV": {"r²SCAN": 2.15}}, {"form": "G", "F": {"height_A": 3.62, "neighbours_A": {"Ru": [1.96, 1.96, 1.97, 2.32, 2.32, 2.39]}, "next_atom_beyond_those_A": 3.04, "Voronoi_volume_A3": 9.8, "Bader_charge_e": -0.72}, "over_the_lowest_form_eV": {"r²SCAN": 2.37}}], "lowest_form_over_the_lowest_state_of_F_here_eV": {"r²SCAN": 0.41, "PBEsol": 0.43, "RPBE": 0.46}, "main_hops": [{"hop": 1, "between_forms": ["A", "B"], "atoms_that_move_A": [["F", 1.58]], "F_at_the_top": {"height_A": 1.24, "neighbours_A": {"Ru": [1.99, 2.01, 2.08]}, "next_atom_beyond_those_A": 2.41, "Voronoi_volume_A3": 11.2, "Bader_charge_e": -0.73}, "top_over_its_two_ends_eV": {"r²SCAN": [0.61, 0.35]}, "top_over_the_lowest_form_eV": {"r²SCAN": 0.61}}, {"hop": 2, "between_forms": ["E", "C"], "atoms_that_move_A": [["F", 2.15], ["Ru", 0.89], ["Ru", 0.83]], "F_at_the_top": {"height_A": 3.9, "neighbours_A": {"Ru": [2.0, 2.02, 2.02, 2.02]}, "next_atom_beyond_those_A": 2.77, "Voronoi_volume_A3": 11.0, "Bader_charge_e": -0.71}, "top_over_its_two_ends_eV": {"r²SCAN": [0.26, 1.52]}, "top_over_the_lowest_form_eV": {"r²SCAN": 1.98}}, {"hop": 3, "between_forms": ["G", "F"], "atoms_that_move_A": [["F", 1.09]], "F_at_the_top": {"height_A": 3.9, "neighbours_A": {"Ru": [1.91, 1.91, 1.92]}, "next_atom_beyond_those_A": 2.57, "Voronoi_volume_A3": 9.9, "Bader_charge_e": -0.7}, "top_over_its_two_ends_eV": {"r²SCAN": [0.15, 0.37]}, "top_over_the_lowest_form_eV": {"r²SCAN": 2.52}}, {"hop": 4, "between_forms": ["F", "E"], "atoms_that_move_A": [["F", 1.57]], "F_at_the_top": {"height_A": 4.16, "neighbours_A": {"Ru": [1.98, 1.98, 1.98]}, "next_atom_beyond_those_A": 2.48, "Voronoi_volume_A3": 10.5, "Bader_charge_e": -0.72}, "top_over_its_two_ends_eV": {"r²SCAN": [0.48, 0.91]}, "top_over_the_lowest_form_eV": {"r²SCAN": 2.63}}, {"hop": 5, "between_forms": ["G", "D"], "atoms_that_move_A": [["F", 1.82], ["Ru", 0.85]], "F_at_the_top": {"height_A": 3.21, "neighbours_A": {"Ru": [2.1, 2.1, 2.12, 2.12, 2.12, 2.14]}, "next_atom_beyond_those_A": 3.26, "Voronoi_volume_A3": 9.5, "Bader_charge_e": -0.76}, "top_over_its_two_ends_eV": {"r²SCAN": [0.28, 1.78]}, "top_over_the_lowest_form_eV": {"r²SCAN": 2.65}}], "lowest_route_along_[1-210]": {"hops_in_a_repeat": 2, "repeat_A": {"[1-210]": 2.7, "[10-1-1]": 0.0}, "highest_hop": 1, "migration_barrier_eV": {"r²SCAN": 0.61, "PBEsol": 0.61, "RPBE": 0.54}}, "lowest_route_along_[10-1-1]": {"hops_in_a_repeat": 5, "repeat_A": {"[1-210]": 2.7, "[10-1-1]": 6.33}, "highest_hop": 5, "migration_barrier_eV": {"r²SCAN": 2.65, "PBEsol": 2.72, "RPBE": 2.54}}}], "result": {"in the perfect crystal": {"carried_in_r²SCAN_by": "F as an interstitial", "activation_energy_eV": {"r²SCAN": 1.94, "PBEsol": 1.92, "RPBE": 1.95}}, "along [1-210]": {"carried_in_r²SCAN_by": "F as an interstitial", "activation_energy_eV": {"r²SCAN": 1.01, "PBEsol": 1.04, "RPBE": 1.0}}, "along [10-1-1]": {"carried_in_r²SCAN_by": "F as an interstitial", "activation_energy_eV": {"r²SCAN": 3.05, "PBEsol": 3.15, "RPBE": 3.0}}, "segregation_energy_eV_negative_if_bound": {"r²SCAN": -1.14, "PBEsol": -1.17, "RPBE": -1.03}, "easiest_top_over_the_lowest_state_in_the_perfect_crystal_eV": {"r²SCAN": -0.13, "PBEsol": -0.13, "RPBE": -0.03}, "easiest_direction_less_the_perfect_crystal_eV": {"r²SCAN": -0.92, "PBEsol": -0.88, "RPBE": -0.95}, "agreement": "The methods agree on the sign. In r²SCAN, PBEsol and RPBE the activation energy is lower along the boundary. They span 0.07 eV, or 7% of the largest.", "with_the_segregation_energy_counted": {"about": "That difference plus the segregation energy is the change in the activation energy of the flux of F, while it's dilute and in equilibrium with the perfect crystal. A strongly bound one soon fills its sites, and then gains less.", "easiest_direction_less_the_perfect_crystal_eV": {"r²SCAN": -2.06, "PBEsol": -2.06, "RPBE": -1.98}, "agreement": "The methods agree on the sign. In r²SCAN, PBEsol and RPBE that flux has a lower activation energy along the boundary. They span 0.08 eV, or 4% of the largest."}, "log10_rates": {"about": "The common logarithm of (kT/h) exp(−E/kT), per second, with that activation energy as E. The prefactor is assumed, and entropies and correlation are left out, so it may be off by a few powers of ten.", "at_100_C": {"easiest direction": {"r²SCAN": -0.8, "PBEsol": -1.2, "RPBE": -0.6, "spread": 0.6}, "perfect crystal": {"r²SCAN": -13.3, "PBEsol": -13.0, "RPBE": -13.4, "spread": 0.4}}, "at_400_C": {"easiest direction": {"r²SCAN": 5.6, "PBEsol": 5.4, "RPBE": 5.7, "spread": 0.3}, "perfect crystal": {"r²SCAN": -1.4, "PBEsol": -1.2, "RPBE": -1.5, "spread": 0.3}}}}, "structures": {"of": "F as an interstitial, at the boundary, relaxed in r²SCAN", "cell_A": [[5.4082, 6.3328, 0.0], [-5.4082, 6.3328, 0.0], [0.0, 0.0, 25.3881]], "boundary_at_z_A": 12.69, "symbols": "Ru Ru Ru Ru Ru Ru Ru Ru Ru Ru Ru Ru Ru Ru Ru Ru Ru Ru Ru Ru Ru Ru Ru Ru Ru Ru Ru Ru Ru Ru Ru Ru Ru Ru Ru Ru Ru Ru Ru Ru Ru Ru Ru Ru Ru Ru Ru Ru Ru Ru Ru Ru Ru Ru Ru Ru Ru Ru Ru Ru Ru Ru Ru Ru Ru Ru Ru Ru Ru Ru Ru Ru Ru Ru Ru Ru Ru Ru Ru Ru Ru Ru Ru Ru Ru Ru Ru Ru Ru Ru Ru Ru Ru Ru Ru Ru Ru Ru Ru Ru Ru Ru Ru Ru Ru Ru Ru Ru Ru Ru Ru Ru Ru Ru Ru Ru Ru Ru Ru Ru Ru Ru Ru Ru Ru Ru Ru Ru F", "lowest_form_A": [[-2.7, 10.18, 0.0], [-2.7, 7.59, 0.0], [-1.35, 12.03, 1.31], [-1.35, 9.3, 1.95], [-1.35, 9.3, 23.44], [-1.35, 12.03, 24.08], [0.0, 3.85, 0.0], [0.0, 1.26, 0.0], [1.35, 5.7, 1.31], [1.35, 2.97, 1.95], [1.35, 2.97, 23.44], [1.35, 5.7, 24.08], [0.0, 10.18, 0.0], [0.0, 7.59, 0.0], [1.35, 12.03, 1.31], [1.35, 9.3, 1.95], [1.35, 9.3, 23.44], [1.35, 12.03, 24.08], [2.7, 10.18, 0.0], [2.7, 7.59, 0.0], [4.06, 12.03, 1.31], [4.06, 9.3, 1.95], [4.06, 9.3, 23.44], [4.06, 12.03, 24.08], [-2.71, 7.31, 2.9], [-2.7, 11.06, 3.43], [-1.35, 9.06, 4.51], [-1.35, 6.48, 5.0], [-2.7, 10.79, 6.05], [-2.7, 8.2, 6.58], [-1.35, 12.51, 7.64], [-1.35, 9.93, 8.13], [-2.69, 7.92, 9.19], [-2.69, 11.68, 9.73], [-1.35, 9.67, 10.71], [-1.35, 7.02, 11.31], [-2.71, 8.83, 12.69], [-2.69, 11.42, 12.69], [-1.35, 7.16, 14.13], [-1.35, 9.71, 14.64], [-2.72, 11.68, 15.64], [-2.72, 7.94, 16.17], [-1.35, 9.93, 17.25], [-1.35, 12.51, 17.74], [-2.7, 8.2, 18.8], [-2.7, 10.8, 19.34], [-1.35, 6.48, 20.4], [-1.35, 9.07, 20.88], [-2.7, 11.06, 21.96], [-2.7, 7.31, 22.49], [0.0, 0.98, 2.9], [0.0, 4.73, 3.43], [1.35, 2.73, 4.51], [1.35, 0.14, 5.0], [-0.0, 4.46, 6.05], [-0.0, 1.87, 6.58], [1.36, 6.18, 7.63], [1.36, 3.59, 8.12], [0.0, 1.59, 9.2], [0.01, 5.34, 9.71], [1.35, 3.34, 10.68], [1.31, 0.7, 11.31], [0.02, 2.47, 12.7], [0.18, 5.04, 12.26], [1.4, 0.57, 13.98], [1.35, 3.36, 14.66], [0.03, 5.37, 15.76], [0.0, 1.59, 16.16], [1.35, 3.59, 17.25], [1.36, 6.18, 17.77], [0.01, 1.85, 18.8], [0.01, 4.46, 19.35], [1.35, 0.14, 20.39], [1.35, 2.73, 20.87], [0.0, 4.72, 21.96], [0.0, 0.97, 22.48], [0.0, 7.31, 2.9], [0.0, 11.06, 3.43], [1.35, 9.07, 4.51], [1.35, 6.48, 5.0], [0.0, 10.8, 6.05], [0.0, 8.2, 6.58], [1.35, 12.52, 7.63], [1.35, 9.92, 8.12], [-0.01, 7.92, 9.19], [-0.01, 11.68, 9.73], [1.36, 9.67, 10.69], [1.4, 7.03, 11.31], [0.01, 8.83, 12.69], [-0.01, 11.42, 12.69], [1.31, 6.91, 13.98], [1.36, 9.7, 14.66], [0.02, 11.68, 15.64], [0.02, 7.94, 16.17], [1.36, 9.93, 17.25], [1.35, 12.52, 17.77], [0.0, 8.2, 18.8], [-0.0, 10.8, 19.34], [1.35, 6.47, 20.39], [1.35, 9.06, 20.87], [0.0, 11.06, 21.96], [0.0, 7.31, 22.49], [2.7, 7.31, 2.9], [2.7, 11.06, 3.43], [4.06, 9.07, 4.51], [4.06, 6.48, 5.0], [2.71, 10.8, 6.05], [2.71, 8.2, 6.58], [4.06, 12.52, 7.62], [4.06, 9.93, 8.13], [2.71, 7.92, 9.2], [2.7, 11.68, 9.71], [4.06, 9.68, 10.73], [4.06, 6.97, 11.36], [2.69, 8.8, 12.7], [2.54, 11.38, 12.27], [4.06, 6.94, 14.01], [4.06, 9.55, 14.78], [2.68, 11.7, 15.76], [2.71, 7.92, 16.16], [4.06, 9.92, 17.3], [4.06, 12.53, 17.78], [2.7, 8.19, 18.8], [2.7, 10.8, 19.35], [4.06, 6.48, 20.39], [4.06, 9.06, 20.87], [2.71, 11.06, 21.96], [2.7, 7.3, 22.48], [-1.35, 4.98, 13.64]], "top_of_the_easiest_route_A": [[-2.7, 10.18, 0.0], [-2.7, 7.59, 0.0], [-1.35, 12.03, 1.31], [-1.35, 9.3, 1.95], [-1.35, 9.3, 23.44], [-1.35, 12.03, 24.08], [0.0, 3.85, 0.0], [0.0, 1.26, 0.0], [1.35, 5.7, 1.31], [1.35, 2.97, 1.95], [1.35, 2.97, 23.44], [1.35, 5.7, 24.08], [0.0, 10.18, 0.0], [0.0, 7.59, 0.0], [1.35, 12.03, 1.31], [1.35, 9.3, 1.95], [1.35, 9.3, 23.44], [1.35, 12.03, 24.08], [2.7, 10.18, 0.0], [2.7, 7.59, 0.0], [4.06, 12.03, 1.31], [4.06, 9.3, 1.95], [4.06, 9.3, 23.44], [4.06, 12.03, 24.08], [-2.71, 7.3, 2.9], [-2.7, 11.06, 3.43], [-1.35, 9.06, 4.51], [-1.35, 6.47, 4.99], [-2.7, 10.79, 6.04], [-2.7, 8.19, 6.58], [-1.35, 12.51, 7.64], [-1.35, 9.92, 8.13], [-2.69, 7.9, 9.2], [-2.7, 11.68, 9.73], [-1.36, 9.68, 10.7], [-1.36, 7.02, 11.31], [-2.71, 8.85, 12.69], [-2.74, 11.43, 12.71], [-1.45, 7.17, 14.08], [-1.36, 9.73, 14.65], [-2.72, 11.69, 15.63], [-2.73, 7.95, 16.17], [-1.35, 9.93, 17.25], [-1.35, 12.52, 17.74], [-2.7, 8.2, 18.8], [-2.7, 10.8, 19.34], [-1.35, 6.48, 20.4], [-1.35, 9.07, 20.88], [-2.7, 11.06, 21.96], [-2.71, 7.31, 22.49], [0.0, 0.97, 2.9], [0.0, 4.72, 3.43], [1.35, 2.73, 4.51], [1.35, 0.14, 5.0], [0.0, 4.46, 6.04], [0.0, 1.86, 6.58], [1.37, 6.18, 7.61], [1.36, 3.58, 8.1], [0.0, 1.58, 9.2], [0.01, 5.34, 9.62], [1.34, 3.31, 10.66], [1.34, 0.65, 11.35], [0.0, 2.48, 12.7], [0.08, 4.97, 12.05], [1.36, 0.6, 13.99], [1.37, 3.32, 14.7], [0.03, 5.3, 15.89], [-0.01, 1.6, 16.16], [1.36, 3.6, 17.27], [1.37, 6.19, 17.8], [0.0, 1.86, 18.8], [0.0, 4.47, 19.36], [1.35, 0.15, 20.39], [1.35, 2.73, 20.87], [0.0, 4.73, 21.96], [0.0, 0.97, 22.48], [0.0, 7.31, 2.9], [0.0, 11.06, 3.43], [1.35, 9.06, 4.51], [1.35, 6.47, 4.99], [0.0, 10.79, 6.04], [0.0, 8.19, 6.58], [1.35, 12.51, 7.64], [1.36, 9.92, 8.13], [-0.0, 7.94, 9.19], [-0.0, 11.68, 9.75], [1.36, 9.68, 10.71], [1.38, 7.04, 11.31], [0.0, 8.84, 12.69], [-0.0, 11.43, 12.68], [1.41, 7.1, 14.05], [1.36, 9.72, 14.65], [0.01, 11.69, 15.63], [0.0, 7.93, 16.17], [1.35, 9.94, 17.25], [1.35, 12.52, 17.76], [-0.0, 8.2, 18.8], [-0.0, 10.8, 19.34], [1.35, 6.48, 20.4], [1.35, 9.07, 20.88], [0.0, 11.06, 21.96], [0.0, 7.31, 22.49], [2.71, 7.31, 2.9], [2.7, 11.06, 3.43], [4.06, 9.06, 4.51], [4.06, 6.47, 5.0], [2.7, 10.79, 6.04], [2.71, 8.2, 6.58], [4.04, 12.52, 7.6], [4.06, 9.92, 8.11], [2.7, 7.91, 9.2], [2.7, 11.67, 9.74], [4.08, 9.66, 10.68], [4.04, 6.96, 11.37], [2.72, 8.84, 12.69], [2.67, 11.42, 12.52], [4.04, 6.95, 14.01], [4.03, 9.61, 14.74], [2.7, 11.7, 15.69], [2.71, 7.94, 16.16], [4.05, 9.92, 17.29], [4.04, 12.53, 17.8], [2.7, 8.2, 18.8], [2.69, 10.8, 19.35], [4.06, 6.48, 20.39], [4.06, 9.07, 20.87], [2.7, 11.06, 21.96], [2.71, 7.3, 22.48], [-0.45, 5.35, 13.94]]}, "run_times": ["search for forms and paths on the learned potential PET-MAD, 20 runs (95 to 129 atoms): 2 to 1,446 s each on 8 vCPUs (AMD EPYC, Intel Xeon).", "search for forms and paths on the learned potential PET-MAD, 2 runs (127 to 129 atoms): 1,474 to 2,416 s each on 16 vCPUs (AMD EPYC, Intel Xeon).", "force constants on the learned potential PET-MAD, from which DFT's optimiser starts, 13 runs (127 to 129 atoms): 34 to 162 s each on 8 vCPUs (AMD EPYC, Intel Xeon).", "r²SCAN relaxations of forms, paths and saddles in the DFT code, 15 runs (127 to 129 atoms): 15 to 166 s each on one H100.", "r²SCAN single point, with a search for lower electronic states, in the DFT code, 29 runs (96 to 129 atoms): 33 to 81 s each on one H100.", "PBEsol stresses of the perfect crystal, for its lattice, in the DFT code (2 atoms): 13 s on 16 vCPUs (AMD EPYC).", "PBEsol single point, with a search for lower electronic states, in the DFT code, 9 runs (127 to 129 atoms): 25 to 34 s each on one H100.", "RPBE stresses of the perfect crystal, for its lattice, in the DFT code (2 atoms): 13 s on 16 vCPUs (AMD EPYC).", "RPBE single point, with a search for lower electronic states, in the DFT code, 9 runs (127 to 129 atoms): 26 to 46 s each on one H100.", "r²SCAN relaxations of forms, paths and saddles in the DFT code, 8 runs (96 to 97 atoms): 221 to 1,678 s each on 8 vCPUs (AMD EPYC 9755, Intel Xeon).", "PBEsol single point, with a search for lower electronic states, in the DFT code, 4 runs (96 to 97 atoms): 311 to 858 s each on 8 vCPUs (AMD EPYC, AMD EPYC 9755).", "RPBE single point, with a search for lower electronic states, in the DFT code, 4 runs (96 to 97 atoms): 413 to 688 s each on 8 vCPUs (AMD EPYC, AMD EPYC 9755)."]}